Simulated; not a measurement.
{"property": "segregation of a dopant, solute or vacancy to a planar fault", "host": "ZnTe", "host_structure": "zinc-blende", "fault": "coherent twin boundary on (1 1 1)", "guest": "Fe on a site of Zn, at a charge of +1", "series": ["Guests on sites of Zn at the coherent twin boundary on (1 1 1) in zinc-blende ZnTe"], "definition": "A segregation energy is that of the cell with the guest at a site, less that with it at the reference, 8.4 Å from the fault's middle. A negative one means that the fault binds the guest. The twin is a rotated one, which keeps the crystal's polarity. The cell has a uniform background of opposite charge, and no free carriers. The record is for this charge alone, which needn't be the stable one. The fault is polar: in r²SCAN an electron's potential energy steps by −0.009 eV across it, as the height rises towards the cation face. So a positive guest lies 0.009 eV higher anywhere above the fault, until free carriers screen the step. Its energies are shifted to count from the crystal on the other side, with the repeated cell's own field taken out. Every method takes r²SCAN's step, so they agree more than they otherwise would.", "method": "r²SCAN, with plane waves and PAW, in a fixed periodic cell of 240 sites, in which the faults lie 18 Å apart and the guest 15.0 Å from its images. The learned potential PET-MAD, which knows no charge, relaxed 20 starts, with the guest or its neighbours pushed off each site. r²SCAN relaxed every atom, from each ideal site, shaken and without symmetry. The plane waves faded out smoothly about a cutoff of 510 eV, with Gaussian smearing of 0.01 eV, and energies are taken to zero width. The k-mesh was 2×2×1, shifted off Γ. The DFT code's search for lower electronic states ran on each final structure, and included magnetic ones. HSE06 and PBEsol repeated the main sites as single points on r²SCAN's structures, at 390 and 390 eV. The structures were scaled by 0.992 for PBEsol, which brings the pure host to that functional's own volume. There is no spin–orbit coupling, and no vibration or temperature. Neighbours are listed out to 3.23 Å, or to 1.22 times the nearest one's distance if that is more.", "known_errors": "No segregation energy has been checked against a measurement. Wider or longer cells moved ten guests' energies by 0.003 eV (3%) on average, and at most by 0.019. A search with about three times the starts, and harder shakes, changed one of 32 cases drawn at random by over 0.01 eV: an interstitial H, by 0.08. None of those guests had a lone pair.", "segregation_energy_on_the_site_nearest_the_fault's_middle_eV": {"r2SCAN": -0.009, "HSE06": -0.005, "PBEsol": -0.013}, "agreement": "A method is within 0.01 of zero, so the sign is unsure. They span 0.008, or 89% of their mean size.", "sites": [{"height_ang": -1.33, "segregation_energy_eV": {"r2SCAN": -0.009, "HSE06": -0.005, "PBEsol": -0.013}, "r2SCAN": {"without_the_guest": {"stacking": "hexagonal", "neighbours_ang": "3 Te at 2.649, 1 Te at 2.657", "bader_charge_e": 0.61}, "neighbours_ang": "4 Te at 2.620", "move_off_the_site_ang": 0.01, "bader_charge_e": 0.84, "moment_muB": 3.68, "gap_on_a_mesh_that_misses_the_band_edges_eV": 0.44}}, {"height_ang": 2.22, "segregation_energy_eV": {"r2SCAN": 0.005, "HSE06": 0.004, "PBEsol": 0.007}, "r2SCAN": {"without_the_guest": {"stacking": "cubic", "neighbours_ang": "4 Te at 2.648", "bader_charge_e": 0.61}, "neighbours_ang": "4 Te at 2.620", "move_off_the_site_ang": 0.01, "bader_charge_e": 0.85, "moment_muB": 3.68, "gap_on_a_mesh_that_misses_the_band_edges_eV": 0.44}}, {"height_ang": -4.86, "segregation_energy_eV": {"r2SCAN": -0.001}, "r2SCAN": {"without_the_guest": {"stacking": "cubic", "neighbours_ang": "4 Te at 2.648", "bader_charge_e": 0.61}, "neighbours_ang": "1 Te at 2.613, 3 Te at 2.620", "move_off_the_site_ang": 0.01, "bader_charge_e": 0.84, "moment_muB": 3.68, "gap_on_a_mesh_that_misses_the_band_edges_eV": 0.45}}, {"height_ang": 5.74, "segregation_energy_eV": {"r2SCAN": 0.011}, "r2SCAN": {"without_the_guest": {"stacking": "cubic", "neighbours_ang": "4 Te at 2.648", "bader_charge_e": 0.61}, "neighbours_ang": "4 Te at 2.619", "move_off_the_site_ang": 0.0, "bader_charge_e": 0.84, "moment_muB": 3.68, "gap_on_a_mesh_that_misses_the_band_edges_eV": 0.45}}, {"height_ang": -8.39, "role": "the reference", "stands_at_eV": 0.0, "r2SCAN": {"without_the_guest": {"stacking": "cubic", "neighbours_ang": "4 Te at 2.648", "bader_charge_e": 0.61}, "neighbours_ang": "4 Te at 2.618", "move_off_the_site_ang": 0.0, "bader_charge_e": 0.84, "moment_muB": 3.68, "gap_on_a_mesh_that_misses_the_band_edges_eV": 0.45}}], "clean_fault_r2SCAN": {"energy_mJ_per_m2": 10.8, "expansion_along_the_normal_ang": 0.017, "volume_for_each_site_ang3": 28.6}, "perfect_crystal_r2SCAN": {"space_group": "F-43m (216)", "unstrained_cell_to_which_the_indices_refer": {"a_ang": 6.114, "b_ang": 6.114, "c_ang": 6.114, "alpha": 90.0, "beta": 90.0, "gamma": 90.0}, "bulk_modulus_at_fixed_shape_and_sites_GPa": 50, "unstrained_gap_eV": 1.8}, "structures_r2SCAN": {"about": "The atoms are those nearest the guest, in Å from it, with z along the fault's normal.", "cell_ang": [[12.97, -7.488, 0.0], [0.0, 14.977, 0.0], [0.0, 0.0, 35.335]], "at_a_height_of_-1.33_ang": ["Fe 0.000 0.000 0.000", "Te 0.001 0.000 2.617", "Te 2.137 1.234 -0.885", "Te 0.000 -2.467 -0.885", "Te -2.137 1.234 -0.885", "Zn 2.193 -3.751 0.013", "Zn 2.153 3.775 0.013", "Zn 4.346 -0.023 0.013", "Zn -2.193 -3.752 0.013", "Zn -4.346 -0.023 0.013", "Zn -2.152 3.776 0.013", "Zn -2.153 1.243 -3.579", "Zn 2.154 1.244 -3.580", "Zn 0.000 -2.487 -3.580", "Zn 0.001 -2.531 3.551", "Zn -2.191 1.266 3.551", "Zn 2.193 1.266 3.551"], "at_the_reference": ["Fe 0.000 0.000 0.000", "Te 0.001 0.000 2.616", "Te 2.138 1.234 -0.875", "Te 0.000 -2.469 -0.875", "Te -2.138 1.235 -0.875", "Zn 4.346 -0.023 0.017", "Zn -2.193 -3.753 0.018", "Zn 2.193 -3.752 0.017", "Zn -4.346 -0.023 0.017", "Zn 2.154 3.776 0.018", "Zn -2.153 3.776 0.018", "Zn -2.153 1.243 -3.570", "Zn 2.153 1.243 -3.571", "Zn -2.192 -1.265 3.540", "Zn 2.193 -1.266 3.540", "Zn 0.000 -2.486 -3.571", "Zn 0.000 2.532 3.540"]}, "run_times": ["r²SCAN relaxation of the perfect crystal, in the DFT code (2 atoms): 9 s on 8 vCPUs (AMD EPYC).", "r²SCAN relaxation of a fault, with single points of it and of the perfect crystal, in the DFT code, 2 runs (20 to 40 atoms): 104 to 826 s each on 16 vCPUs (Intel Xeon).", "a search of a guest's sites and forms on the learned potential PET-MAD (240 atoms): 141 s on 16 vCPUs (AMD EPYC).", "r²SCAN runs of the wide cell without a guest, in the DFT code, 2 runs (240 atoms): 104 to 395 s each on 16 vCPUs (AMD EPYC, Intel Xeon).", "r²SCAN relaxation and single point of a guest at one site, in the DFT code (240 atoms): 1,760 s on 32 vCPUs (Intel Xeon).", "r²SCAN relaxation and single point of a guest at one site, in the DFT code, 4 runs (240 atoms): 71 to 73 s each on one H100.", "HSE06 single points on r²SCAN's structures, in the DFT code (240 atoms): 530 s on one H100.", "PBEsol search for the perfect crystal's volume, in the DFT code (2 atoms): 5 s on 8 vCPUs (AMD EPYC).", "PBEsol single points on r²SCAN's structures, in the DFT code, 3 runs (240 atoms): 885 to 2,111 s each on 16 vCPUs (Intel Xeon)."]}